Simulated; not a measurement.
{"material": "P2/c ScNbO₄(11-1) on P2/c YTaO₄(11-1)", "family": "junctions of semiconductors and insulators", "design": {"substrate": "YTaO4", "film": "ScNbO4", "fit": 1}, "method": "One abrupt interface between two stoichiometric slabs in vacuum, at 0 K, with the film strained to the substrate. Each crystal was relaxed beforehand in r²SCAN+rVV10 in VASP. The learned potential PET-MAD ranked its faces and endings, and with D3 chose the arrangement, and but for a ferromagnet set the film's thinning and inner displacements and each slab's far face, which DFT holds as they are. r²SCAN+rVV10 in our DFT code (PAW, 480 eV, dipole correction) relaxed up to 6 Å on each side of the interface, and the same atoms of each slab alone, for up to three pairs of endings. The values are those of the pair with the highest work of separation less what its two cuts cost in the potential. Band edges are those of the unstrained bulk crystals in HSE06, plus any spin–orbit shift from r²SCAN in VASP, lined up by the atoms' potentials in each slab's middle, and followed to the interface along any field there.", "check_against_measurements": {"summary": "The valence offsets were compared with published measurements on 103 pairs, whatever face was measured, and the conduction offsets on 40, many of them derived from measured gaps. They were 0.91 and 0.93 eV off (root mean square). Half of the valence offsets were within 0.38 eV, but 19 missed by over 1 eV, and the worst by 3.9 eV. Sorted afterwards, those with a face that is said to be made neutral by a partly filled plane, or with a warning of a field, did no better than predicting no change, and those with a gap of over 6 eV were about 1.2 eV off. The work and the dipole are unchecked. About a fifth of the library was added after this comparison: most of its magnets, ordered alloys and semimetals, every crystal of over 24 atoms, and those with Pr, Nd or a noble gas.", "properties": {"valence offset": {"bar": "missed, with a mean error in a change of 0.92 eV, against a bar of 0.35 and 1.76 for predicting no change", "least_change_taken_as_resolved": "0.95 eV"}, "conduction offset": {"bar": "missed, with a mean error in a change of 0.70 eV, against a bar of 0.35 and 1.42 for predicting no change", "least_change_taken_as_resolved": "0.95 eV"}}}, "warnings": ["Nothing tests whether the two crystals would react, or whether this interface could be grown. Other faces, endings or oxygen contents can give very different values."], "substrate": {"formula": "YTaO4", "space_group": "P2/c", "lattice_lengths_A": [5.108, 5.432, 5.293], "face": "(11-1)", "cells_in_the_ending": 1, "outer_planes_before_relaxing": "O₃, Y₂TaO at 1.0 Å, TaO at 1.3 Å, O₃ at 2.0 Å", "hse06_gap_eV": 5.63, "spin_orbit_coupling_included": true, "bare_ionisation_energy_eV": 8.23, "bare_electron_affinity_eV": 2.6}, "film": {"formula": "ScNbO4", "space_group": "P2/c", "lattice_lengths_A": [4.818, 5.673, 5.089], "face": "(11-1)", "cells_in_the_ending": 1, "outer_planes_before_relaxing": "O₂, O at 0.4 Å, ScNbO₂ at 1.1 Å, ScNb at 1.4 Å", "hse06_gap_eV": 5.14, "spin_orbit_coupling_included": true, "bare_ionisation_energy_eV": 8.44, "bare_electron_affinity_eV": 3.31}, "fit": "1 cell of ScNbO₄(11-1) on 1 of YTaO₄(11-1), with [101] along [101], in 46.2 Å² and 156 atoms; the film is strained by +0.3% and −0.6% in the plane and +0.2% along its normal", "values": {"valence_offset_eV": 0.04, "conduction_offset_eV": -0.46, "work_of_separation_J_per_m2": 2.36, "shortest_distance_across_A": 1.97, "interface_dipole_eV": 0.25, "alignment": "between types I and II, as the two valence edges are nearly level"}, "standard_errors": {}, "definitions": {"valence_offset_eV": "The film's valence edge less the substrate's.", "conduction_offset_eV": "The film's conduction edge less the substrate's.", "work_of_separation_J_per_m2": "The energy to part the interface into two relaxed slabs, with the film still strained.", "shortest_distance_across_A": "The shortest distance between an atom of the substrate and one of the film.", "interface_dipole_eV": "How far joining raises the film's levels against the substrate's, from where a common vacuum level puts them."}, "search": ["the learned potential PET-MAD, with D3's dispersion, relaxed 32 placings, and has a work of separation of 2.36 J/m² for this one", "YTaO₄ ends, before relaxing and in one cell of its face, in O₃, Y₂TaO at 1.0 Å, TaO at 1.3 Å, O₃ at 2.0 Å", "ScNbO₄ ends, before relaxing and in one cell of its face, in O₂, O at 0.4 Å, ScNbO₂ at 1.1 Å, ScNb at 1.4 Å"], "other_endings": [], "bonding": "shortest distance across 1.97 Å (O–Ta, the film's atom first); contacts within 1.17 times their covalent radii and 0.7 Å of both atoms' shortest: O–Ta 2.2 per nm² at 1.97 Å, Nb–O 2.2 per nm² at 1.99 Å, Sc–O 4.3 per nm² at 2.14 Å, O–Y 4.3 per nm² at 2.20–2.40 Å", "structure": {"cell_A": [[6.925, 0.0, 0.0], [3.324, 6.674, 0.0], [0.0, 0.0, 53.76]], "symbols": "O O O O Ta Y Y Ta O O O O O O O O Ta Y Y Ta O O O O O O O O Ta Y Y Ta O O O O O O O O Ta Y Y Ta O O O O O O O O Ta Y Y Ta O O O O O O O O Ta Y Y Ta O O O O O O O Sc Nb O O Nb Sc O O O O O O Sc Nb O O Nb Sc O O O O O O Sc Nb O O Nb Sc O O O O O O Sc Nb O O Nb Sc O O O O O O Sc Nb O O Nb Sc O O O O O O Sc Nb O O Nb Sc O O O O O O Sc Nb O O Nb Sc O O O", "substrate_atoms": 72, "positions_from_the_learned_potential_A": [[7.84, 4.75, 7.34], [4.75, 5.14, 7.75], [6.84, 0.86, 7.64], [2.74, 1.31, 8.08], [6.52, 4.1, 8.47], [4.83, 0.47, 8.48], [3.0, 3.63, 8.54], [1.3, 0.18, 8.6], [5.1, 2.73, 8.46], [7.83, 3.15, 9.43], [6.47, 5.69, 9.52], [2.85, 5.72, 9.56], [1.21, 0.61, 10.56], [4.78, 0.8, 10.74], [3.31, 3.15, 10.76], [6.01, 3.63, 11.41], [9.76, 6.23, 11.47], [8.12, 2.7, 11.6], [6.3, 5.94, 11.74], [4.66, 2.43, 11.84], [8.4, 5.03, 11.9], [4.21, 5.48, 12.51], [6.34, 1.23, 12.57], [2.94, 1.34, 12.73], [4.54, 2.9, 13.75], [8.07, 3.02, 13.92], [6.59, 5.44, 13.98], [9.34, 5.88, 14.6], [2.84, 1.82, 14.65], [4.5, 4.99, 14.77], [6.3, 1.51, 14.87], [7.96, 4.67, 14.99], [1.47, 0.62, 15.04], [4.21, 1.06, 15.66], [2.74, 3.48, 15.73], [6.27, 3.6, 15.89], [7.86, 5.16, 16.91], [4.46, 5.27, 17.07], [6.59, 1.02, 17.14], [2.41, 1.46, 17.76], [6.16, 4.08, 17.8], [4.5, 0.57, 17.93], [2.7, 3.76, 18.03], [1.04, 0.25, 18.15], [4.79, 2.87, 18.2], [7.53, 3.31, 18.82], [6.06, 5.74, 18.88], [9.59, 5.85, 19.04], [0.94, 0.74, 20.07], [4.47, 0.86, 20.23], [2.99, 3.27, 20.3], [5.73, 3.7, 20.93], [9.49, 6.32, 20.96], [7.83, 2.82, 21.09], [6.03, 6.01, 21.19], [4.35, 2.5, 21.31], [8.12, 5.12, 21.33], [3.94, 5.56, 21.96], [6.06, 1.29, 22.05], [2.66, 1.41, 22.2], [4.23, 2.97, 23.23], [7.87, 3.11, 23.38], [6.34, 5.47, 23.46], [9.08, 5.89, 24.11], [2.53, 1.9, 24.12], [4.25, 5.03, 24.21], [6.02, 1.52, 24.33], [7.67, 4.74, 24.54], [1.18, 0.68, 24.48], [3.93, 1.14, 25.11], [2.37, 3.47, 25.37], [6.07, 3.53, 25.34], [4.78, 3.27, 46.42], [2.09, 3.21, 46.3], [6.64, 1.15, 46.19], [1.63, 1.3, 45.55], [3.28, 4.35, 45.44], [3.65, 0.69, 45.65], [4.73, 5.78, 45.53], [5.2, 1.83, 45.33], [6.68, 5.3, 45.07], [8.78, 5.41, 44.68], [6.58, 3.34, 44.42], [3.74, 3.19, 44.08], [1.44, 1.39, 43.53], [5.58, 1.27, 43.38], [6.55, 5.93, 43.14], [8.61, 6.08, 42.62], [6.91, 2.73, 42.61], [3.7, 5.52, 42.47], [8.37, 3.9, 42.29], [1.78, 0.03, 42.14], [3.45, 3.35, 42.08], [5.51, 3.5, 41.62], [3.27, 1.44, 41.4], [7.37, 1.35, 41.22], [8.39, 6.19, 40.52], [5.58, 6.08, 40.34], [3.31, 4.04, 40.1], [5.33, 4.19, 39.57], [3.68, 0.85, 39.57], [7.36, 3.65, 39.46], [5.12, 2.02, 39.28], [8.8, 4.82, 39.16], [7.15, 1.49, 39.17], [2.25, 1.63, 38.63], [3.3, 6.26, 38.39], [7.41, 6.16, 38.21], [5.11, 4.32, 37.52], [2.3, 4.22, 37.33], [6.95, 2.17, 37.1], [2.05, 2.32, 36.56], [3.72, 5.66, 36.57], [4.08, 1.78, 36.45], [1.84, 0.16, 36.27], [5.52, 2.95, 36.16], [7.19, 6.29, 36.16], [9.21, 6.44, 35.63], [6.94, 4.4, 35.39], [4.13, 4.29, 35.2], [1.82, 2.46, 34.51], [5.94, 2.35, 34.33], [3.66, 0.31, 34.09], [5.69, 0.45, 33.56], [7.36, 3.8, 33.56], [4.11, 6.59, 33.45], [8.8, 4.97, 33.27], [2.23, 1.08, 33.15], [3.91, 4.43, 33.16], [5.93, 4.57, 32.62], [3.66, 2.53, 32.38], [7.77, 2.43, 32.2], [5.46, 0.6, 31.52], [2.64, 0.5, 31.32], [3.71, 5.1, 31.1], [5.73, 5.27, 30.58], [4.08, 1.94, 30.55], [7.75, 4.7, 30.47], [5.53, 3.1, 30.24], [9.18, 5.87, 30.18], [7.56, 2.55, 30.16], [2.65, 2.71, 29.61], [0.36, 0.65, 29.41], [4.47, 0.54, 29.23], [5.56, 5.42, 28.55], [2.65, 5.29, 28.36], [7.36, 3.2, 28.08], [2.46, 3.4, 27.52], [0.73, 0.1, 27.57], [4.45, 2.79, 27.49], [2.2, 1.23, 27.26], [5.87, 4.0, 27.26], [4.21, 0.6, 27.17], [6.23, 0.83, 26.62], [7.38, 5.35, 26.38], [4.42, 5.29, 26.39]], "relaxed_positions_A": [[7.84, 4.75, 7.34], [4.75, 5.14, 7.75], [6.84, 0.86, 7.64], [2.74, 1.31, 8.08], [6.52, 4.1, 8.47], [4.83, 0.47, 8.48], [3.0, 3.63, 8.54], [1.3, 0.18, 8.6], [5.1, 2.73, 8.46], [7.83, 3.15, 9.43], [6.47, 5.69, 9.52], [2.85, 5.72, 9.56], [1.21, 0.61, 10.56], [4.78, 0.8, 10.74], [3.31, 3.15, 10.76], [6.01, 3.63, 11.41], [9.76, 6.23, 11.47], [8.12, 2.7, 11.6], [6.3, 5.94, 11.74], [4.66, 2.43, 11.84], [8.4, 5.03, 11.9], [4.21, 5.48, 12.51], [6.34, 1.23, 12.57], [2.94, 1.34, 12.73], [4.54, 2.9, 13.75], [8.07, 3.02, 13.92], [6.59, 5.44, 13.98], [9.34, 5.88, 14.6], [2.84, 1.82, 14.65], [4.5, 4.99, 14.77], [6.3, 1.51, 14.87], [7.96, 4.67, 14.99], [1.47, 0.62, 15.04], [4.21, 1.06, 15.66], [2.74, 3.48, 15.73], [6.27, 3.6, 15.89], [7.86, 5.16, 16.91], [4.46, 5.27, 17.07], [6.59, 1.02, 17.14], [2.41, 1.46, 17.76], [6.16, 4.08, 17.8], [4.5, 0.57, 17.93], [2.7, 3.76, 18.03], [1.04, 0.25, 18.15], [4.79, 2.87, 18.2], [7.53, 3.31, 18.82], [6.06, 5.74, 18.88], [9.59, 5.85, 19.04], [0.94, 0.74, 20.07], [4.47, 0.86, 20.23], [2.99, 3.27, 20.3], [5.73, 3.7, 20.93], [9.49, 6.32, 20.96], [7.83, 2.82, 21.09], [6.03, 6.01, 21.18], [4.35, 2.5, 21.31], [8.12, 5.12, 21.34], [3.94, 5.56, 21.96], [6.06, 1.3, 22.05], [2.66, 1.4, 22.2], [4.23, 2.98, 23.23], [7.87, 3.12, 23.38], [6.34, 5.48, 23.46], [9.08, 5.88, 24.12], [2.53, 1.91, 24.12], [4.26, 5.04, 24.21], [6.02, 1.52, 24.33], [7.67, 4.74, 24.54], [1.19, 0.68, 24.49], [3.94, 1.15, 25.11], [2.35, 3.46, 25.38], [6.07, 3.53, 25.34], [4.77, 3.27, 46.43], [2.08, 3.2, 46.31], [6.63, 1.15, 46.2], [1.62, 1.3, 45.56], [3.27, 4.34, 45.45], [3.65, 0.68, 45.66], [4.73, 5.78, 45.55], [5.19, 1.83, 45.34], [6.67, 5.3, 45.08], [8.77, 5.4, 44.69], [6.57, 3.34, 44.43], [3.74, 3.19, 44.09], [1.44, 1.38, 43.55], [5.57, 1.27, 43.39], [6.54, 5.93, 43.15], [8.6, 6.08, 42.64], [6.91, 2.72, 42.62], [3.7, 5.51, 42.49], [8.37, 3.89, 42.3], [1.78, 0.02, 42.16], [3.45, 3.34, 42.09], [5.5, 3.5, 41.63], [3.26, 1.43, 41.41], [7.37, 1.34, 41.23], [8.39, 6.18, 40.54], [5.57, 6.08, 40.35], [3.3, 4.03, 40.11], [5.32, 4.18, 39.58], [3.67, 0.85, 39.58], [7.35, 3.64, 39.47], [5.12, 2.02, 39.29], [8.79, 4.81, 39.18], [7.14, 1.48, 39.18], [2.24, 1.62, 38.65], [3.29, 6.26, 38.41], [7.41, 6.15, 38.22], [5.1, 4.32, 37.53], [2.29, 4.21, 37.35], [6.94, 2.17, 37.11], [2.04, 2.31, 36.57], [3.71, 5.66, 36.58], [4.07, 1.78, 36.46], [1.83, 0.15, 36.28], [5.51, 2.94, 36.17], [7.18, 6.29, 36.17], [9.21, 6.43, 35.64], [6.93, 4.39, 35.4], [4.12, 4.29, 35.22], [1.82, 2.45, 34.53], [5.93, 2.34, 34.34], [3.66, 0.3, 34.1], [5.68, 0.45, 33.57], [7.35, 3.79, 33.57], [4.11, 6.58, 33.46], [8.8, 4.96, 33.28], [2.22, 1.08, 33.16], [3.9, 4.42, 33.17], [5.92, 4.57, 32.63], [3.65, 2.53, 32.4], [7.76, 2.42, 32.21], [5.45, 0.59, 31.53], [2.64, 0.49, 31.33], [3.7, 5.1, 31.11], [5.73, 5.26, 30.59], [4.07, 1.93, 30.56], [7.74, 4.7, 30.48], [5.52, 3.09, 30.25], [9.18, 5.87, 30.19], [7.55, 2.55, 30.17], [2.64, 2.71, 29.62], [0.35, 0.65, 29.42], [4.47, 0.54, 29.23], [5.55, 5.41, 28.56], [2.65, 5.28, 28.36], [7.37, 3.2, 28.08], [2.46, 3.4, 27.52], [0.73, 0.1, 27.58], [4.45, 2.79, 27.5], [2.21, 1.22, 27.27], [5.87, 4.0, 27.26], [4.22, 0.61, 27.16], [6.24, 0.83, 26.62], [7.37, 5.36, 26.38], [4.42, 5.29, 26.39]], "largest_force_eV_per_A": 0.023}, "run_times": ["structure search with the learned potential PET-MAD and D3 (156 atoms): 304 s on 16 vCPUs (Intel Xeon).", "r²SCAN+rVV10 potentials and edges of a bulk crystal in our DFT code, 2 runs (12 atoms): 4 to 5 s each on 16 vCPUs (AMD EPYC).", "HSE06 band edges of a bulk crystal in our DFT code, 2 runs (12 atoms): 7 to 12 s each on 16 vCPUs (AMD EPYC).", "r²SCAN+rVV10 relaxation of a slab in our DFT code, 3 runs (72 to 156 atoms): 64 to 436 s each on 16 vCPUs (AMD EPYC).", "r²SCAN+rVV10 single point of a slab in our DFT code, 3 runs (72 to 156 atoms): 35 to 192 s each on 16 vCPUs (AMD EPYC, Intel Xeon)."]}